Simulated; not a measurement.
{"reaction": "RuOF4 + GeH3 → RuOF3 + GeH3F", "what": "Abstraction in the gas: GeH3 takes F from Ru.", "about": "One reaction of two uncharged molecules in the gas. The first is a precursor for atomic layer or chemical vapour deposition, a fragment of one or the product of its earlier exchanges, and the other a co-reactant, etchant, by-product or radical that it may meet. Such reactions run where doses overlap, and are only analogues of those on a surface. The reaction was listed by rule, so the same pair may react faster in another way, and its molecules may never have been made. Each is taken as a monomer, though some, such as BH3 and many of Al's, dimerise. Formulas show which atoms are joined, and no multiple bonds.", "method": {"program": "PySCF 2.15.1, in Gaussian basis sets with density fitting. Elements beyond Kr have scalar-relativistic core potentials, and lighter ones no relativity.", "search": "The learned potential OrbMol-v2 searched each molecule's shapes, conformers and spins. It sought the path from random guesses with the bonds half made, and by drawing the free molecules together, and followed each saddle down on both sides. Isomers of one complex are taken to interconvert freely.", "structures": "The lowest few forms of each molecule and the lowest path's saddles were relaxed in ωB97X-D3(BJ), in def2-TZVP with def2-SVP on C and H. So were that path's intermediates, and the reactants' complex and the deepest one where the potential binds them by over 34 kJ/mol, in one whole spin. That functional also gave the harmonic vibrations (by finite differences), the dipoles, the Mayer bond orders and the Hirshfeld charges, whose free atoms are spherical, spin-restricted Hartree–Fock ones.", "energies": "Single points on those structures in def2-TZVPD, with no counterpoise correction. ωB97M-V is the main method, and each molecule has the spin that is lowest in it. Open shells are unrestricted, and so is a singlet saddle, pair's complex or molecule with a partly filled d shell, where ωB97X-D3(BJ) finds that lower. Those states were tested for stability only in that functional, from which the others start. The d⁰ molecules of Cr, Ru and Os were tested too, unless a doubt says otherwise, but are taken as open shells only where all four functionals prefer that by 8 kJ/mol or more, since exact exchange favours it. Other singlet molecules are restricted and untested. r²SCAN has no exact exchange, and usually puts barriers too low. Spin–orbit coupling is left out, but for the levels of free O, OH and halogen atoms, which are from separate first-order PBE0 runs in our DFT code.", "CCSD(T)": "On restricted Hartree–Fock orbitals with a frozen core, in def2-TZVPP, plus MP2's change on going to def2-QZVPP. It isn't extrapolated to a complete basis. Transition metals' outer s and p shells, and the d shells of Ga to Br and In to I, are correlated in these valence bases with no counterpoise correction, which overbinds their saddles and complexes (by up to 26 kJ/mol, or 39%, in a few tests in MP2).", "thermal_terms": "Ideal gases at 1 bar, of rigid rotors with unscaled harmonic vibrations, each in one conformer. The entropy of modes under about 100 cm⁻¹ is damped by Grimme's formula. All the methods share these terms."}, "known_errors": ["Against measurements on small molecules, ωB97M-V missed three of our five marks. Its reaction enthalpies are off by 7 kJ/mol on average (8%) in 27 cases with no transition metal, which passed, and by 20 (24%) in 14 with one, which missed. Its 16 rates of abstraction are off threefold on average, which passed. Its 12 other rates are off twentyfold, and their changes between like cases by 106%, which missed. The worst are its only two of transition metals: Ti(NMe2)4 with NH3 is ten million times too slow, for no known reason, and Fe(CO)4 with H2, which changes spin, 20,000 times too fast. Its 20 activation energies are off by 7 kJ/mol (42%), which missed. In that order CCSD(T), which lacks that Ti case, is off by 6%, 16%, elevenfold, eightfold and 21%. Four more cases have no calculated rate. Nearly all the rates are of silanes and germanes, and none is of Mo, W, Ru, Rh or Ir, nor of an exchange between centres, a silylation, an addition to an oxo or a transfer of O.", "In 47 random cases with a rate, most of them small, a separate search from other random starts gave one over ten times higher in 1 (2%), by 300,000 times, and over ten times lower in 2.", "DFT refines only the potential's lowest saddle for a stage, unless that fails. "], "molecules": {"RuOF4": {"spin": "singlet", "other_spins_over_it_kJ_mol": {"triplet": {"ωB97M-V": 39.7, "PW6B95-D3(BJ)": 29.9, "PBE0-D3(BJ)": 22.1, "r²SCAN-D4": 12.0}}, "reacting_bonds": ["Ru–F 1.83 Å, order 0.83"], "charges_e": ["Ru +1.00"], "dipole_D": 2.36, "symmetry_number": 4}, "GeH3": {"spin": "doublet", "dipole_D": 0.02, "symmetry_number": 3}, "RuOF3": {"spin": "doublet", "charges_e": ["Ru +0.94"], "dipole_D": 2.5, "symmetry_number": 1}, "GeH3F": {"spin": "singlet", "reacting_bonds": ["Ge–F 1.75 Å, order 0.92"], "charges_e": ["Ge +0.41"], "dipole_D": 2.18, "symmetry_number": 3}}, "reaction_enthalpy_at_298_K_kJ_mol": {"ωB97M-V": -258.9, "PW6B95-D3(BJ)": -251.8, "PBE0-D3(BJ)": -238.9, "r²SCAN-D4": -193.7, "CCSD(T)": -242.0, "range": "65.2 kJ/mol, 28% of their mean size", "signs": "agree"}, "of_which_zero_point_kJ_mol": 2.7, "reaction_entropy_at_298_K_J_mol_K": 35.2, "ωB97M-V_reaction_free_energy_at_1_bar_kJ_mol": {"100 °C": -271.9, "200 °C": -275.2, "300 °C": -278.3, "400 °C": -281.4}, "paths": [{"whole_spin": "doublet", "tries": 264, "path": "The lowest found, which DFT didn't confirm whole, so it has no rate. A lower one may exist.", "stages": [{"no_saddle_in_DFT": "The potential has one between the reactants' complex and the products' complex. DFT converged one from it, but its descents didn't reach those minima.", "electronic_energy_of_the_potentials_saddle_over_the_free_reactants_kJ_mol": {"ωB97M-V": -253.9, "PW6B95-D3(BJ)": -249.8, "PBE0-D3(BJ)": -234.3, "r²SCAN-D4": -204.7, "range": "49.2 kJ/mol, 21% of their mean size", "signs": "agree"}}], "lowest_complexes_found": [{"what": "the products' complex", "enthalpy_over_the_free_reactants_at_298_K_kJ_mol": {"ωB97M-V": -332.9, "PW6B95-D3(BJ)": -322.0, "PBE0-D3(BJ)": -303.9, "r²SCAN-D4": -264.6, "range": "68.3 kJ/mol, 22% of their mean size", "signs": "agree"}, "entropy_at_298_K_J_mol_K": -122.8, "parting": ["Ru–F 2.18 Å, order 0.25"], "forming": ["Ge–F 1.81 Å, order 0.67"], "charge_on_the_first_reactants_atoms_e": -0.35, "spin_on_them": 1.0}]}], "run_times": ["search over shapes, conformers and spins, with the learned potential OrbMol-v2, 4 runs (4 to 6 atoms): 11 to 29 s each on 4 vCPUs (AMD EPYC, Intel Xeon).", "ωB97X-D3(BJ) relaxations and vibrations, and single points in four functionals, in PySCF, 2 runs (5 to 6 atoms): 2,791 to 3,253 s each on 16 vCPUs (AMD EPYC).", "ωB97X-D3(BJ) relaxations and vibrations, and single points in four functionals, in PySCF, 2 runs (4 to 5 atoms): 32 to 65 s each on 4 vCPUs (AMD EPYC, Intel Xeon).", "search for a reaction's path, with the learned potential OrbMol-v2, 2 runs (10 atoms): 167 to 437 s each on 16 vCPUs (AMD EPYC, Intel Xeon).", "ωB97X-D3(BJ) saddle search and vibrations, and single points in four functionals, in PySCF (10 atoms): 4,339 s on 8 vCPUs (AMD EPYC).", "ωB97X-D3(BJ) relaxation of a complex, its vibrations, and single points in four functionals, in PySCF (10 atoms): 1,621 s on 8 vCPUs (AMD EPYC).", "ωB97X-D3(BJ) relaxation of a complex, in PySCF (10 atoms): 1,205 s on 8 vCPUs (AMD EPYC).", "CCSD(T) in a triple-zeta basis, and MP2 in that and a quadruple-zeta one, in PySCF, 2 runs (5 to 6 atoms): 455 to 1,675 s each on 8 vCPUs (AMD EPYC, Intel Xeon).", "CCSD(T) in a triple-zeta basis, and MP2 in that and a quadruple-zeta one, in PySCF, 2 runs (4 to 5 atoms): 47 to 65 s each on 4 vCPUs (AMD EPYC, Intel Xeon)."]}